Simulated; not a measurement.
{"film": "amorphous In–Ga oxide (In:Ga = 1:5)", "defect": "one H in an oxygen vacancy", "series": "Single H atoms in oxygen vacancies in amorphous In–Ga oxide (In:Ga = 1:5), from site to site", "method": "Plane-wave PAW DFT in our DFT code, at the one k-point (¼, ¼, ¼) and at the film's own fixed lattice. r²SCAN found the structures, with the middle of a smooth cutoff at 330 eV in the searches and then at 540 eV. HSE06, DD-PBE0 and HISS are single points at those structures, at 510 eV. DD-PBE0 has 1/ε∞ = 0.298 of exact exchange, by the film's calculated ε∞, and HISS is a double range-separated hybrid. An even number of electrons was relaxed without spin, and then tested for a lower magnetic state in r²SCAN, but in the hybrids only at saddles with a narrow gap. \"HSE06, relaxed\" is no single point, but has each structure converged again in HSE06. At each charge DFT relaxed starting structures about the site, and for a full shell that stayed there a learned potential proposed more. The lowest form at the site was taken, which needn't be the lowest in the cell. Where hops were searched, it then settled, step by step, into any lower minimum that it reaches with its electrons kept, either over less than 0.2 eV or, if that minimum is no hop away, by a way no higher than its lowest hop. Values are for the settled form unless they say otherwise. Only forms with the H on metal were searched, and a hydroxyl beside trapped electrons may lie lower. Further electrons count as the defect's if a metal within 4.2 Å of the H has a good share of them, so their trap may be a new bond beside it. Some starts at −1 moved metals or an O by 1 to 3 Å to make room for one, and how fast such a form arises is unknown. The learned potential followed up only the first round of those starts, and only where that gave a new or lower form. A hop moves an O or H by over 1.5 Å to another site, or changes what an H is bonded to. It keeps any trapped electrons at every minimum and saddle on its way, and in r²SCAN has a barrier back of at least 0.15 eV. Its barrier is r²SCAN's highest saddle over the start, with no zero-point energy or correction for images. Where it has several, those within 0.1 eV of that one were tested too, and some lower ones, as where its prefactor is large. Its rate adds the waiting time over any of them that lengthens the wait by a quarter or more in some method. An untested one may still be the slowest. A rate is along that one way, and counts no time in any minimum but the start. A hop's end may fall further. A single hop may be undone, so these aren't the activation energies of diffusion. Climbing-image nudged elastic bands (NEBs) ran towards the likeliest neighbouring minima. A saddle was sought at each hump, and any that converged was relaxed down both sides, until saddles, or NEBs with no hump, joined the two ends, or a few rounds had run. The lowest hops found are given, with each sort of end in turn. Rates are from harmonic transition-state theory with quantum modes and no thermal expansion, times Skodje and Truhlar's tunnelling factor for a parabolic barrier. A prefactor is one saddle's rate divided by exp(−barrier/kT), so it includes the zero-point energy, which the barrier leaves out. Every method's rate has r²SCAN's prefactor, in which any other mode within 15 cm⁻¹ of zero counts as 15. The modes are the whole cell's, at the lower cutoff. Structures and charges are r²SCAN's. In, Ga and Zn count as bonded to O within 2.65, 2.35 and 2.5 Å, and to H within 2.45, 2.2 and 2.25. A bond to O is broken or made if it passes that by 0.15 Å on both sides. Coordinates are in Å from the O, the vacant site, the H or the middle of two H.", "film's_making": "The film is modelled by 8 cubic, periodic and stoichiometric cells of 180 atoms, with no surface and no hydrogen of their own. A learned potential cooled each from a melt, at 10 K/ps from 1,900 to 700 K, at no pressure. r²SCAN relaxed the cells to zero pressure, though a cube keeps a shear stress of about 1 GPa, and aged them: it put a vacancy (neutral, and +2) or a proton at each O, or a hydride beside each metal atom, relaxed, undid that and relaxed again, and kept any form that was over 0.04 eV lower with no O–O or metal–metal bond. A wider search can still find lower ones. A sputtered or ALD film isn't made so, and its structure may differ.", "known_errors": "At 34 sites r²SCAN's search was repeated with twice the effort and another seed. Of their 50 lowest barriers, 37 stayed within 0.05 eV. The rest moved by a median of 24%, and three several-fold, mostly as the defect began in another form. At the full cutoff and with opposite finite differences, 12 hops' r²SCAN prefactors moved by 0.08 of a decade (root mean square; 20%), but the harmonic approximation itself wasn't tested. Converged again in cells eight times as large, in r²SCAN at the lower cutoff, 61 barriers moved by 0.10 eV (root mean square; 12% of their mean), and most where the defect rearranges the film widely. Nine more had saddles whose filled level lay over r²SCAN's conduction edge or within 0.3 eV of it, and at least four of those ionised. Even with their electrons kept at the defect, the nine fell by 25% on average (17% in HSE06 at those structures), and two by over 75%. At the same structures, 31 r²SCAN barriers differed in VASP by 0.05 eV (root mean square; 6%). Against the RPA at the same structures, 36 barriers of defects with H were on average 12% lower in r²SCAN, and 7 to 8% in HSE06 and DD-PBE0, while HISS's scattered by 12%. For 24 of bare vacancies, the root mean square difference was 5% in HSE06 and DD-PBE0, 10% in r²SCAN and 14% in HISS.", "lab_check": "We found no measured barrier or rate that is known to be this defect's, so these values are unchecked. Models of films' anneals and transistors' drift that were built on like calculations have missed their tests against measurements.", "cell": {"atoms": "In12 Ga60 O108", "side_Å": 12.94, "film's_density_g/cm³": 5.5}, "site": "cell 7, site 80 (Ga3), an O that was chosen at random, apart from its cell's others", "charges": [{"charge": "+1", "start": {"vacant_O_site_in_the_perfect_film": {"its_metals_(and_how_many_O_each_has)": "Ga at 1.85 Å (4 O), Ga at 1.89 Å (5 O), Ga at 1.95 Å (5 O)", "Bader_charge_e": -1.32, "electron's_potential_energy_over_the_mean_at_O_eV": 0.39}, "hydrogen_is": "H on metal", "hydrogen": [{"nearest_O_Å": 2.658, "its_metals": "Ga at 1.67 Å (3 O), Ga at 1.75 Å (3 O)", "Bader_charge_e": -0.45}]}, "search": "51 relaxations at neighbouring places, 38 NEBs and 45 saddles", "hops": [{"hop": "H moves among the metals", "saddles_on_the_way": 2, "at_the_highest": "a rearrangement on the way", "H_moves_Å": [2.11], "film's_change": {"furthest_move": "O by 2.10 Å", "move_over_0.5_Å": "7 O, 6 Ga and 1 In", "bonds_broken": "3 In–O and 5 Ga–O", "bonds_made": "8 Ga–O"}, "saddle": {"its_unstable_mode_moves_most": "Ga", "hydrogen": [{"nearest_O_Å": 2.592, "its_metals": "Ga at 1.64 Å (4 O), Ga at 1.72 Å (3 O)", "Bader_charge_e": -0.44}], "moving_O's_metals": "Ga at 1.85 Å (5 O), In at 2.23 Å (6 O), Ga at 2.32 Å (4 O)", "atoms_within_3.5_Å_of_the_moving_O_xyz": "O 0.00 0.00 0.00; Ga -0.51 -1.67 -0.59; In -0.64 -0.38 2.10; Ga 1.53 1.13 -1.33; O 2.65 -0.18 -0.79; O 0.74 -1.84 -2.03; O 1.51 -0.21 2.42; O -1.75 -1.90 1.27; O 1.46 2.52 -0.08; Ga 2.72 -0.31 1.08; H 0.44 1.68 -2.41; O -1.49 1.51 2.08; In -0.17 2.71 1.21; O -2.22 -1.65 -1.35; O 0.02 -3.36 0.19", "imaginary_wavenumber_cm⁻¹": 115}, "end": {"hydrogen_is": "H on metal", "hydrogen": [{"nearest_O_Å": 2.597, "its_metals": "Ga at 1.61 Å (3 O), In at 2.00 Å (4 O)", "Bader_charge_e": -0.43}]}, "end_over_the_start_eV": {"r²SCAN": 0.27, "HSE06": 0.21, "DD-PBE0": 0.2, "HISS": 0.23, "HSE06, relaxed": 0.26}, "barrier_eV": {"r²SCAN": 1.08, "HSE06": 1.12, "DD-PBE0": 1.18, "HISS": 1.25, "HSE06, relaxed": 1.17}, "barrier's_range_across_methods": {"eV": 0.17, "percent_of_their_mean": 15}, "zero-point_change_eV": -0.05, "rates": {"100 °C": {"prefactor_THz": 24.0, "log10_of_the_rate_per_second": {"r²SCAN": -1.2, "HSE06": -1.8, "DD-PBE0": -2.5, "HISS": -3.5, "HSE06, relaxed": -2.4}, "range_in_decades": 2.3, "H's_rate_over_D's": 1.0}, "250 °C": {"prefactor_THz": 21.0, "log10_of_the_rate_per_second": {"r²SCAN": 2.9, "HSE06": 2.5, "DD-PBE0": 2.0, "HISS": 1.3, "HSE06, relaxed": 2.1}, "range_in_decades": 1.7, "H's_rate_over_D's": 1.0}, "400 °C": {"prefactor_THz": 20.0, "log10_of_the_rate_per_second": {"r²SCAN": 5.2, "HSE06": 4.9, "DD-PBE0": 4.5, "HISS": 3.9, "HSE06, relaxed": 4.6}, "range_in_decades": 1.3, "H's_rate_over_D's": 1.0}}}, {"hop": "from H on metal to a hydroxyl", "saddles_on_the_way": 2, "H_moves_Å": [1.5], "film's_change": {"furthest_move": "Ga by 1.98 Å", "move_over_0.5_Å": "2 Ga and 5 O", "bonds_broken": "1 In–O and 5 Ga–O", "bonds_made": "7 Ga–O"}, "saddle": {"its_unstable_mode_moves_most": "H", "hydrogen": [{"nearest_O_Å": 1.272, "next_O_Å": 2.64, "between_those_O_Å": 3.44, "nearest_O's_metals": "Ga at 1.90 Å (4 O), In at 2.18 Å (4 O)", "Bader_charge_e": 0.13}], "atoms_within_3.5_Å_of_the_moving_H_xyz": "H 0.00 0.00 0.00; O 0.64 0.00 1.10; Ga -1.27 -0.02 -1.25; Ga 2.04 -0.93 0.23; O -2.36 1.17 -0.13; O -0.18 2.78 -0.34; Ga 0.43 2.05 -1.94; In -0.73 0.04 2.79; Ga 0.87 2.48 1.30; O 2.29 2.15 0.10; O -2.29 -1.51 -1.65; O -0.91 1.12 -2.92; O 2.69 -1.25 -1.50; O -0.63 2.09 2.52; O 2.13 -2.66 0.78", "imaginary_wavenumber_cm⁻¹": 1150}, "end": {"hydrogen_is": "a hydroxyl", "hydrogen": [{"nearest_O_Å": 0.977, "next_O_Å": 2.68, "between_those_O_Å": 3.54, "nearest_O's_metals": "Ga at 1.93 Å (4 O)", "Bader_charge_e": 0.54}], "trapped_electrons": {"of_the_highest_filled_level": "Ga with 3 O has 29% (and gains 0.94 e)"}}, "end_over_the_start_eV": {"r²SCAN": 0.87, "HSE06": 0.88, "DD-PBE0": 0.96, "HISS": 1.2, "HSE06, relaxed": 0.93}, "barrier_eV": {"r²SCAN": 1.15, "HSE06": 1.22, "DD-PBE0": 1.32, "HISS": 1.57, "HSE06, relaxed": 1.28}, "barrier's_range_across_methods": {"eV": 0.42, "percent_of_their_mean": 32}, "zero-point_change_eV": -0.13, "other_saddles_that_slow_it": [{"over_r²SCAN's_highest_eV": {"r²SCAN": -0.07, "HSE06": -0.1, "DD-PBE0": -0.14, "HISS": -0.32}, "imaginary_wavenumber_cm⁻¹": 115, "zero-point_change_eV": -0.05, "prefactor_THz": {"100 °C": 24.0, "250 °C": 21.0, "400 °C": 20.0}}], "rates": {"100 °C": {"prefactor_THz": 280.0, "log10_of_the_rate_per_second": {"r²SCAN": -1.5, "HSE06": -2.2, "DD-PBE0": -3.5, "HISS": -6.8, "HSE06, relaxed": -3.0}, "range_in_decades": 5.3, "H's_rate_over_D's": 1.9}, "250 °C": {"prefactor_THz": 86.0, "log10_of_the_rate_per_second": {"r²SCAN": 2.6, "HSE06": 2.0, "DD-PBE0": 1.1, "HISS": -1.2, "HSE06, relaxed": 1.4}, "range_in_decades": 3.8, "H's_rate_over_D's": 1.6}, "400 °C": {"prefactor_THz": 52.0, "log10_of_the_rate_per_second": {"r²SCAN": 4.8, "HSE06": 4.4, "DD-PBE0": 3.7, "HISS": 1.9, "HSE06, relaxed": 4.0}, "range_in_decades": 2.9, "H's_rate_over_D's": 1.4}}, "notes": ["Its rates, and H's over D's (in r²SCAN), count the other saddle given too, while the barrier and the prefactor beside them are those of r²SCAN's highest alone. A height over it is from single points at both saddles, as the search left them, with spin tested only at a narrow gap. Relaxed HSE06 takes HSE06's."]}, {"hop": "from H on metal to a hydroxyl", "saddles_on_the_way": 1, "H_moves_Å": [2.6], "film's_change": {"furthest_move": "O by 0.75 Å", "move_over_0.5_Å": "1 O", "bonds_broken": "3 Ga–O"}, "saddle": {"its_unstable_mode_moves_most": "H", "hydrogen": [{"nearest_O_Å": 1.524, "its_metals": "Ga at 1.84 Å (3 O)", "Bader_charge_e": 0.02}], "atoms_within_3.5_Å_of_the_moving_H_xyz": "H 0.00 0.00 0.00; O 1.37 -0.28 -0.61; Ga -0.67 -0.51 1.64; Ga -2.21 0.80 -0.28; O 0.79 -1.65 1.86; Ga 1.20 -0.35 -2.41; O -0.54 -0.28 -2.93; O -1.62 1.85 -1.75; O -0.51 0.88 2.87; Ga 3.13 -0.04 -0.06; Ga -0.50 3.13 -0.98; O -3.19 -0.68 -0.72; O 2.95 0.94 1.48; O 1.17 2.84 -1.57", "imaginary_wavenumber_cm⁻¹": 1273}, "end": {"hydrogen_is": "a hydroxyl", "hydrogen": [{"nearest_O_Å": 1.005, "next_O_Å": 1.64, "between_those_O_Å": 2.64, "nearest_O's_metals": "Ga at 1.85 Å (4 O), Ga at 1.88 Å (4 O)", "Bader_charge_e": 0.66}], "trapped_electrons": {"of_the_highest_filled_level": "Ga with 3 O has 20% (and gains 0.70 e), Ga with 3 O has 19% (and gains 0.58 e)", "closest_of_those_metals": "Ga–Ga at 2.47 Å, against 3.54 in the perfect film"}}, "end_over_the_start_eV": {"r²SCAN": -0.44, "HSE06": -0.57, "DD-PBE0": -0.58, "HISS": -0.62, "HSE06, relaxed": -0.51}, "barrier_eV": {"r²SCAN": 1.46, "HSE06": 1.52, "DD-PBE0": 1.58, "HISS": 1.69, "HSE06, relaxed": 1.57}, "barrier's_range_across_methods": {"eV": 0.23, "percent_of_their_mean": 15}, "zero-point_change_eV": -0.08, "rates": {"100 °C": {"prefactor_THz": 330.0, "log10_of_the_rate_per_second": {"r²SCAN": -5.2, "HSE06": -6.0, "DD-PBE0": -6.9, "HISS": -8.2, "HSE06, relaxed": -6.6}, "range_in_decades": 3.1, "H's_rate_over_D's": 4.3}, "250 °C": {"prefactor_THz": 100.0, "log10_of_the_rate_per_second": {"r²SCAN": 0.0, "HSE06": -0.6, "DD-PBE0": -1.2, "HISS": -2.2, "HSE06, relaxed": -1.1}, "range_in_decades": 2.2, "H's_rate_over_D's": 2.3}, "400 °C": {"prefactor_THz": 64.0, "log10_of_the_rate_per_second": {"r²SCAN": 2.9, "HSE06": 2.4, "DD-PBE0": 2.0, "HISS": 1.2, "HSE06, relaxed": 2.1}, "range_in_decades": 1.7, "H's_rate_over_D's": 1.9}}}]}], "note_on_the_runs": "A run of rough relaxations has up to four, with the time of all and the steps of the longest.", "run_times": ["rough r²SCAN relaxations of a search, in our DFT code, 18 runs (180 atoms): 592 to 1,357 s each on 4 vCPUs (AMD EPYC, Intel Xeon).", "rough r²SCAN bands, with their saddles and descents, in our DFT code, 38 runs (180 atoms): 205 to 11,694 s each on 4 vCPUs (AMD EPYC, Intel Xeon).", "r²SCAN saddle search and single point, in our DFT code, 3 runs (180 atoms): 358 to 483 s each on 8 vCPUs (AMD EPYC 9755, Intel Xeon).", "single points in HSE06, DD-PBE0, HISS, with the search for lower states, in our DFT code, 6 runs (180 atoms): 39 to 48 s each on one H100.", "HSE06 saddle search and single point, in our DFT code, 3 runs (180 atoms): 27 to 35 s each on one H100.", "r²SCAN relaxation and single point, in our DFT code, 3 runs (180 atoms): 294 to 323 s each on 8 vCPUs (AMD EPYC 9755, Intel Xeon).", "HSE06 relaxation and single point, in our DFT code, 3 runs (180 atoms): 22 to 25 s each on one H100.", "the whole cell's rough r²SCAN force constants, by finite differences, in our DFT code, 4 runs (180 atoms): 202 to 217 s each on one H100.", "single points in r²SCAN, HSE06, DD-PBE0, HISS, with the search for lower states, in our DFT code, 2 runs (180 atoms): 42 to 44 s each on one H100."]}